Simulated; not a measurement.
{"material": "P2₁/c La₂Si₂O₇(011) on Fd-3m Ge(110)", "family": "junctions of semiconductors and insulators", "design": {"substrate": "Ge", "film": "La2Si2O7", "fit": 1}, "method": "One abrupt interface between two stoichiometric slabs in vacuum, at 0 K, with the film strained to the substrate. Indices are on the axes of each space group's standard setting. Each crystal was relaxed beforehand in r²SCAN+rVV10 in VASP. The learned potential PET-MAD ranked its faces and endings, and with D3 chose the arrangement, and but for magnetic metals and some other magnets set the film's thinning and inner displacements and each slab's far face, which DFT holds as they are. r²SCAN+rVV10 in our DFT code (PAW, 480 eV, dipole correction) relaxed up to 6 Å on each side of the interface, and the same atoms of each slab alone, for up to three pairs of endings. The values are those of the pair with the highest work of separation less the cost of its two cuts, which is the potential's less what the bare slabs gain in DFT. Band edges are those of the unstrained bulk crystals in HSE06, plus any spin–orbit shift from r²SCAN in VASP, lined up by the atoms' potentials in each slab's middle, and followed to the interface along any field there.", "check_against_measurements": {"summary": "The valence offsets were compared with published measurements on 103 pairs, whatever face was measured, and the conduction offsets on 40, many of them derived from measured gaps. They were 0.91 and 0.93 eV off (root mean square). Half of the valence offsets were within 0.38 eV, but 19 missed by over 1 eV, and the worst by 3.9 eV. Sorted afterwards, those with a face that is said to be made neutral by a partly filled plane, or with a warning of a field, did no better than predicting no change, and those with a gap of over 6 eV were about 1.2 eV off. The work and the dipole are unchecked. About a fifth of the library was added after this comparison: most of its magnets, ordered alloys and semimetals, every crystal of over 24 atoms, and those with Pr, Nd or a noble gas.", "properties": {"valence offset": {"bar": "missed, with a mean error in a change of 0.92 eV, against a bar of 0.35 and 1.76 for predicting no change", "least_change_taken_as_resolved": "0.95 eV"}, "conduction offset": {"bar": "missed, with a mean error in a change of 0.70 eV, against a bar of 0.35 and 1.42 for predicting no change", "least_change_taken_as_resolved": "0.95 eV"}}}, "known_limit": "Our DFT code often warns that a k-mesh, which is shifted off Γ, lacks the crystal's symmetry. For 107 bulk crystals with that warning, the HSE06 gaps were within 0.1 eV of VASP's. Its effect on the slabs is untested.", "warnings": ["Only those faces of La₂Si₂O₇ that have small cells were tried, so it may have one of lower energy.", "Nothing tests how far the two crystals would react in time, or whether this interface could be grown. Other faces, endings or oxygen contents can give very different values."], "caution": "Some of these results are doubtful; see the notes after them.", "substrate": {"formula": "Ge", "space_group": "Fd-3m", "lattice_lengths_A": [5.658, 5.658, 5.658], "face": "(110)", "cells_in_the_ending": 1, "outer_planes_before_relaxing": "Ge₂, Ge₂ at 2.0 Å", "hse06_gap_eV": 0.67, "r2scan_rvv10_gap_without_spin_orbit_coupling_eV": 0.44, "spin_orbit_coupling_included": true, "bare_ionisation_energy_eV": 4.76, "bare_electron_affinity_eV": 4.09}, "film": {"formula": "La2Si2O7", "space_group": "P2_1/c", "lattice_lengths_A": [5.424, 8.746, 14.177], "face": "(011)", "cells_in_the_ending": 1, "outer_planes_before_relaxing": "La, La at 0.4 Å, O₂ at 0.9 Å, O₃ at 1.4 Å (the cut goes through a plane of La₂O, and leaves it partly filled, with La)", "on_the_relaxed_bare_face": "each element's outermost atom lies at a depth of 0.0 Å for La, 0.1 Å for O and 1.1 Å for Si", "note": "The lattice lengths are the unstrained crystal's, and the bare levels the strained film's.", "hse06_gap_eV": 6.95, "r2scan_rvv10_gap_without_spin_orbit_coupling_eV": 5.57, "spin_orbit_coupling_included": true, "bare_ionisation_energy_eV": 7.01, "bare_electron_affinity_eV": 0.06}, "fit": "1 cell of La₂Si₂O₇(011) on 4 of Ge(110), with [100] along [001], in 90.5 Å² and 228 atoms; the film is strained by +4.3% and +1.4% in the plane and −2.2% along its normal", "values": {"valence_offset_eV": -3.18, "conduction_offset_eV": 3.09, "work_of_separation_J_per_m2": 0.61, "shortest_distance_across_A": 1.91, "interface_dipole_eV": -0.93, "alignment": "straddling (type I), with the lower conduction edge in Ge and the higher valence edge in Ge"}, "standard_errors": {}, "definitions": {"valence_offset_eV": "The film's valence edge less the substrate's.", "conduction_offset_eV": "The film's conduction edge less the substrate's.", "work_of_separation_J_per_m2": "The energy to part the interface into two relaxed slabs, with the film still strained.", "shortest_distance_across_A": "The shortest distance between an atom of the substrate and one of the film.", "interface_dipole_eV": "How far joining raises the film's levels against the substrate's, from where a common vacuum level puts them."}, "search": ["the learned potential PET-MAD, with D3's dispersion, relaxed 32 placings, and has a work of separation of 0.71 J/m² for this one", "Ge ends, before relaxing and in one cell of its face, in Ge₂, Ge₂ at 2.0 Å", "La₂Si₂O₇ ends, before relaxing and in one cell of its face, in La, La at 0.4 Å, O₂ at 0.9 Å, O₃ at 1.4 Å (the cut goes through a plane of La₂O, and leaves it partly filled, with La)", "the far face of Ge, away from the interface, is capped with hydrogen, which the count of atoms includes"], "other_endings": [], "bonding": "shortest distance across 1.91 Å (O–Ge, the film's atom first); contacts within 1.17 times their covalent radii and 0.7 Å of both atoms' shortest: O–Ge 2.2 per nm² at 1.91–1.98 Å, La–Ge 6.6 per nm² at 3.22–3.82 Å", "structure": {"cell_A": [[0.0, 5.658, 0.0], [-16.003, 0.0, 0.0], [0.0, 0.0, 57.6]], "symbols": "Ge Ge Ge Ge Ge Ge Ge Ge Ge Ge Ge Ge Ge Ge Ge Ge Ge Ge Ge Ge Ge Ge H H Ge Ge Ge Ge Ge Ge Ge Ge Ge Ge Ge Ge Ge Ge Ge Ge Ge Ge Ge Ge Ge Ge H H Ge Ge Ge Ge Ge Ge Ge Ge Ge Ge Ge Ge Ge Ge Ge Ge Ge Ge Ge Ge Ge Ge H H Ge Ge Ge Ge Ge Ge Ge Ge Ge Ge Ge Ge Ge Ge Ge Ge Ge Ge Ge Ge Ge Ge H H La La O O O O O La O Si O O Si O Si Si O O O La O O O O La O O O Si Si O Si O O Si O La O O O O O La La La La O O O O O La O Si O O Si O Si Si O O O La O O O O La O O O Si Si O Si O O Si O La O O O O O La La La La O O O O O La O Si O O Si O Si Si O O O La O O O O La O O O Si Si O Si O O Si O La O O O O O La La", "substrate_atoms": 96, "positions_from_the_learned_potential_A": [[-10.0, 4.23, 8.2], [-12.0, 2.85, 8.2], [-12.0, 1.42, 10.17], [-10.0, 0.0, 10.17], [-10.0, 4.25, 12.17], [-12.0, 2.83, 12.17], [-12.0, 1.41, 14.17], [-10.0, 5.66, 14.17], [-10.0, 4.24, 16.17], [-12.0, 2.83, 16.17], [-12.0, 1.41, 18.17], [-10.0, 0.0, 18.17], [-10.0, 4.24, 20.17], [-12.0, 2.83, 20.17], [-12.0, 1.41, 22.17], [-10.0, 5.66, 22.17], [-10.02, 4.25, 24.2], [-11.99, 2.74, 24.29], [-12.03, 1.33, 26.41], [-9.93, 5.66, 26.23], [-9.74, 3.97, 28.0], [-12.04, 3.12, 28.34], [-10.0, 5.14, 6.95], [-11.99, 1.94, 6.95], [-6.0, 4.23, 8.2], [-8.0, 2.85, 8.2], [-8.0, 1.42, 10.17], [-6.0, 0.0, 10.17], [-6.0, 4.25, 12.17], [-8.0, 2.83, 12.17], [-8.0, 1.41, 14.17], [-6.0, 5.66, 14.17], [-6.0, 4.24, 16.17], [-8.0, 2.83, 16.17], [-8.0, 1.41, 18.17], [-6.0, 0.0, 18.17], [-6.0, 4.24, 20.17], [-8.0, 2.83, 20.17], [-8.0, 1.41, 22.17], [-6.0, 5.66, 22.17], [-6.01, 4.25, 24.16], [-8.02, 2.83, 24.18], [-7.98, 1.5, 26.24], [-6.05, 5.62, 26.18], [-6.15, 4.42, 28.29], [-7.8, 2.54, 28.49], [-6.0, 5.14, 6.95], [-7.99, 1.94, 6.95], [-2.0, 4.23, 8.2], [-4.0, 2.85, 8.2], [-4.0, 1.42, 10.17], [-2.0, 0.0, 10.17], [-2.0, 4.25, 12.17], [-4.0, 2.83, 12.17], [-4.0, 1.41, 14.17], [-2.0, 5.66, 14.17], [-2.0, 4.24, 16.17], [-4.0, 2.83, 16.17], [-4.0, 1.41, 18.17], [-2.0, 0.0, 18.17], [-2.0, 4.24, 20.17], [-4.0, 2.83, 20.17], [-4.0, 1.41, 22.17], [-2.0, 5.66, 22.17], [-2.01, 4.24, 24.14], [-4.02, 2.8, 24.21], [-4.04, 1.39, 26.23], [-1.98, 0.04, 26.09], [-1.83, 4.16, 27.93], [-4.05, 3.11, 28.07], [-2.0, 5.14, 6.95], [-3.99, 1.94, 6.95], [-14.0, 4.23, 8.2], [-16.0, 2.85, 8.2], [-16.0, 1.42, 10.17], [-14.0, 0.0, 10.17], [-14.0, 4.25, 12.17], [-16.0, 2.83, 12.17], [0.0, 1.41, 14.17], [-14.0, 5.66, 14.17], [-14.0, 4.24, 16.17], [0.0, 2.83, 16.17], [0.0, 1.41, 18.17], [-14.0, 0.0, 18.17], [-14.0, 4.24, 20.17], [0.0, 2.83, 20.17], [0.0, 1.41, 22.17], [-14.0, 5.66, 22.17], [-13.96, 4.22, 24.16], [-15.99, 2.85, 24.14], [-15.96, 1.43, 26.11], [-14.05, 5.54, 26.21], [-14.29, 4.36, 28.37], [-0.02, 2.54, 28.27], [-14.0, 5.14, 6.95], [-15.99, 1.94, 6.95], [-9.93, 3.14, 50.65], [-0.13, 3.4, 50.46], [-8.28, 1.56, 50.54], [-8.04, 4.49, 50.18], [-0.42, 0.02, 50.31], [-2.18, 2.95, 50.02], [-11.17, 4.87, 50.06], [-6.12, 2.91, 49.59], [-14.66, 1.83, 49.4], [-8.1, 0.31, 49.47], [-11.34, 1.83, 49.35], [-14.37, 4.66, 49.27], [-15.31, 0.35, 49.19], [-4.22, 4.33, 48.95], [-10.99, 0.3, 48.87], [-3.19, 3.09, 48.78], [-6.74, 0.72, 48.7], [-4.2, 1.81, 48.63], [-9.39, 0.31, 48.47], [-13.05, 3.19, 48.0], [-15.92, 0.33, 47.65], [-11.85, 5.44, 47.61], [-6.47, 3.68, 47.57], [-2.24, 3.22, 47.45], [-5.08, 0.18, 47.08], [-8.74, 2.98, 46.51], [-13.97, 1.64, 46.33], [-11.41, 2.62, 46.34], [-15.04, 0.41, 46.28], [-7.15, 3.21, 46.19], [-14.21, 4.67, 46.0], [-2.65, 3.19, 45.89], [-3.69, 4.44, 45.56], [-6.49, 1.85, 45.58], [-10.04, 2.94, 45.56], [-3.44, 1.82, 45.45], [-11.96, 0.3, 45.35], [-6.84, 4.45, 45.19], [-15.96, 0.8, 45.02], [-1.35, 3.52, 44.97], [-10.16, 4.31, 44.68], [-9.95, 1.69, 44.46], [-15.07, 3.06, 44.27], [-2.02, 0.2, 44.13], [-5.08, 3.13, 43.8], [-8.03, 0.27, 43.67], [-13.14, 1.63, 43.47], [-12.93, 4.68, 43.25], [-5.75, 5.46, 42.96], [-7.13, 2.52, 42.91], [-0.26, 4.53, 42.75], [-11.13, 3.02, 42.59], [-3.66, 1.5, 42.49], [-13.06, 0.39, 42.37], [-0.6, 1.48, 42.35], [-3.41, 4.55, 42.38], [-4.45, 0.14, 42.05], [-8.89, 4.32, 41.97], [-15.96, 0.11, 41.72], [-8.06, 2.94, 41.66], [-11.72, 0.76, 41.54], [-9.12, 1.7, 41.52], [-14.38, 0.34, 41.42], [-1.91, 3.09, 40.97], [-4.86, 0.16, 40.48], [-0.74, 5.27, 40.39], [-11.27, 3.68, 40.43], [-7.15, 3.14, 40.33], [-10.1, 0.21, 39.85], [-13.64, 2.97, 39.4], [-2.89, 1.6, 39.3], [-0.29, 2.54, 39.27], [-3.94, 0.35, 39.15], [-12.05, 3.19, 39.1], [-3.12, 4.63, 38.85], [-7.56, 3.16, 38.77], [-8.6, 4.41, 38.44], [-11.41, 1.82, 38.47], [-14.95, 2.91, 38.45], [-8.35, 1.79, 38.33], [-0.88, 0.27, 38.23], [-11.76, 4.42, 38.07], [-4.88, 0.77, 37.9], [-6.26, 3.49, 37.86], [-15.08, 4.28, 37.56], [-14.87, 1.66, 37.34], [-3.98, 3.03, 37.15], [-6.93, 0.17, 37.02], [-9.99, 3.1, 36.68], [-12.94, 0.24, 36.55], [-2.05, 1.6, 36.36], [-1.84, 4.65, 36.13], [-10.66, 5.43, 35.84], [-12.05, 2.49, 35.79], [-5.17, 4.5, 35.63], [-0.04, 2.99, 35.47], [-8.57, 1.47, 35.37], [-1.98, 0.36, 35.26], [-5.55, 1.46, 35.22], [-8.32, 4.52, 35.28], [-9.36, 0.11, 34.93], [-13.75, 4.29, 34.76], [-4.89, 0.1, 34.6], [-12.94, 2.88, 34.5], [-0.63, 0.72, 34.47], [-14.05, 1.68, 34.47], [-3.29, 0.32, 34.31], [-6.94, 3.16, 33.66], [-9.8, 0.07, 33.38], [-5.61, 5.3, 33.24], [-0.41, 3.66, 33.4], [-12.06, 2.92, 33.11], [-15.02, 0.1, 32.84], [-2.58, 2.75, 31.92], [-7.94, 1.52, 32.15], [-5.24, 2.66, 31.98], [-8.91, 0.2, 32.02], [-0.96, 3.18, 31.97], [-7.83, 4.64, 31.87], [-12.77, 2.9, 31.61], [-13.48, 4.33, 31.49], [-0.34, 1.75, 31.54], [-3.97, 3.24, 31.18], [-13.52, 1.47, 31.52], [-6.02, 0.46, 31.14], [-0.71, 4.52, 31.08], [-9.98, 0.2, 30.81], [-11.76, 2.76, 30.27], [-3.89, 4.82, 30.87], [-3.93, 2.26, 29.8], [-12.07, 0.16, 30.23], [-1.98, 0.59, 30.33]], "relaxed_positions_A": [[-10.0, 4.23, 8.2], [-12.0, 2.85, 8.2], [-12.0, 1.42, 10.17], [-10.0, 0.0, 10.17], [-10.0, 4.25, 12.17], [-12.0, 2.83, 12.17], [-12.0, 1.41, 14.17], [-10.0, 5.66, 14.17], [-10.0, 4.24, 16.17], [-12.0, 2.83, 16.17], [-12.0, 1.41, 18.17], [-10.0, 0.0, 18.17], [-10.0, 4.24, 20.17], [-12.0, 2.83, 20.17], [-12.0, 1.41, 22.17], [-10.0, 5.66, 22.17], [-10.02, 4.24, 24.18], [-12.0, 2.78, 24.28], [-12.02, 1.33, 26.37], [-9.94, 5.65, 26.23], [-9.7, 3.86, 27.9], [-12.05, 3.15, 28.28], [-10.0, 5.14, 6.95], [-11.99, 1.94, 6.95], [-6.0, 4.23, 8.2], [-8.0, 2.85, 8.2], [-8.0, 1.42, 10.17], [-6.0, 0.0, 10.17], [-6.0, 4.25, 12.17], [-8.0, 2.83, 12.17], [-8.0, 1.41, 14.17], [-6.0, 5.66, 14.17], [-6.0, 4.24, 16.17], [-8.0, 2.83, 16.17], [-8.0, 1.41, 18.17], [-6.0, 0.0, 18.17], [-6.0, 4.24, 20.17], [-8.0, 2.83, 20.17], [-8.0, 1.41, 22.17], [-6.0, 5.66, 22.17], [-6.03, 4.25, 24.16], [-8.02, 2.83, 24.18], [-8.01, 1.51, 26.23], [-6.1, 5.58, 26.21], [-6.16, 4.39, 28.33], [-7.8, 2.49, 28.58], [-6.0, 5.14, 6.95], [-7.99, 1.94, 6.95], [-2.0, 4.23, 8.2], [-4.0, 2.85, 8.2], [-4.0, 1.42, 10.17], [-2.0, 0.0, 10.17], [-2.0, 4.25, 12.17], [-4.0, 2.83, 12.17], [-4.0, 1.41, 14.17], [-2.0, 5.66, 14.17], [-2.0, 4.24, 16.17], [-4.0, 2.83, 16.17], [-4.0, 1.41, 18.17], [-2.0, 0.0, 18.17], [-2.0, 4.24, 20.17], [-4.0, 2.83, 20.17], [-4.0, 1.41, 22.17], [-2.0, 5.66, 22.17], [-2.02, 4.21, 24.15], [-4.04, 2.8, 24.21], [-4.09, 1.34, 26.2], [-1.98, 0.06, 26.12], [-1.84, 3.82, 27.61], [-4.11, 3.04, 28.02], [-2.0, 5.14, 6.95], [-3.99, 1.94, 6.95], [-14.0, 4.23, 8.2], [-16.0, 2.85, 8.2], [-16.0, 1.42, 10.17], [-14.0, 0.0, 10.17], [-14.0, 4.25, 12.17], [-16.0, 2.83, 12.17], [0.0, 1.41, 14.17], [-14.0, 5.66, 14.17], [-14.0, 4.24, 16.17], [0.0, 2.83, 16.17], [0.0, 1.41, 18.17], [-14.0, 0.0, 18.17], [-14.0, 4.24, 20.17], [0.0, 2.83, 20.17], [0.0, 1.41, 22.17], [-14.0, 5.66, 22.17], [-13.97, 4.24, 24.16], [-15.98, 2.85, 24.14], [-15.96, 1.44, 26.1], [-14.04, 5.55, 26.22], [-14.26, 4.42, 28.4], [0.07, 2.53, 28.36], [-14.0, 5.14, 6.95], [-15.99, 1.94, 6.95], [-9.93, 3.12, 50.58], [-0.13, 3.38, 50.39], [-8.28, 1.54, 50.46], [-8.04, 4.48, 50.11], [-0.42, 0.01, 50.24], [-2.18, 2.93, 49.95], [-11.17, 4.85, 49.99], [-6.11, 2.9, 49.52], [-14.65, 1.81, 49.33], [-8.1, 0.29, 49.4], [-11.34, 1.82, 49.28], [-14.37, 4.64, 49.2], [-15.31, 0.33, 49.12], [-4.22, 4.32, 48.88], [-10.99, 0.29, 48.8], [-3.19, 3.07, 48.71], [-6.74, 0.71, 48.63], [-4.2, 1.79, 48.56], [-9.39, 0.29, 48.4], [-13.04, 3.17, 47.92], [-15.92, 0.31, 47.58], [-11.84, 5.42, 47.54], [-6.47, 3.66, 47.5], [-2.24, 3.2, 47.38], [-5.08, 0.17, 47.01], [-8.74, 2.97, 46.44], [-13.96, 1.63, 46.26], [-11.41, 2.6, 46.27], [-15.04, 0.39, 46.21], [-7.15, 3.19, 46.12], [-14.21, 4.66, 45.93], [-2.64, 3.18, 45.81], [-3.68, 4.42, 45.48], [-6.49, 1.84, 45.51], [-10.04, 2.92, 45.49], [-3.43, 1.81, 45.38], [-11.96, 0.29, 45.28], [-6.84, 4.44, 45.11], [-15.96, 0.79, 44.95], [-1.35, 3.5, 44.9], [-10.16, 4.29, 44.61], [-9.95, 1.68, 44.39], [-15.07, 3.04, 44.2], [-2.01, 0.19, 44.06], [-5.08, 3.12, 43.73], [-8.03, 0.26, 43.6], [-13.14, 1.62, 43.4], [-12.93, 4.66, 43.18], [-5.74, 5.45, 42.89], [-7.13, 2.5, 42.84], [-0.25, 4.52, 42.68], [-11.13, 3.01, 42.52], [-3.66, 1.49, 42.42], [-13.06, 0.37, 42.3], [-0.6, 1.46, 42.28], [-3.4, 4.54, 42.31], [-4.45, 0.12, 41.98], [-8.89, 4.31, 41.9], [-15.96, 0.09, 41.65], [-8.06, 2.93, 41.59], [-11.72, 0.74, 41.47], [-9.11, 1.68, 41.45], [-14.38, 0.32, 41.35], [-1.91, 3.07, 40.89], [-4.86, 0.14, 40.41], [-0.73, 5.25, 40.32], [-11.27, 3.67, 40.36], [-7.15, 3.13, 40.26], [-10.1, 0.2, 39.78], [-13.64, 2.95, 39.33], [-2.89, 1.59, 39.23], [-0.29, 2.52, 39.2], [-3.94, 0.34, 39.08], [-12.05, 3.17, 39.03], [-3.11, 4.62, 38.78], [-7.56, 3.15, 38.7], [-8.6, 4.39, 38.37], [-11.41, 1.81, 38.4], [-14.95, 2.89, 38.38], [-8.35, 1.78, 38.26], [-0.87, 0.26, 38.16], [-11.75, 4.41, 38.0], [-4.87, 0.76, 37.83], [-6.26, 3.47, 37.78], [-15.08, 4.26, 37.49], [-14.87, 1.65, 37.27], [-3.98, 3.01, 37.08], [-6.93, 0.16, 36.94], [-9.99, 3.09, 36.61], [-12.94, 0.23, 36.48], [-2.05, 1.59, 36.28], [-1.84, 4.63, 36.06], [-10.66, 5.42, 35.77], [-12.04, 2.47, 35.72], [-5.17, 4.49, 35.56], [-0.04, 2.98, 35.4], [-8.57, 1.46, 35.3], [-1.97, 0.35, 35.2], [-5.55, 1.43, 35.12], [-8.32, 4.5, 35.18], [-9.36, 0.09, 34.86], [-13.75, 4.27, 34.67], [-4.87, 0.07, 34.53], [-12.94, 2.86, 34.43], [-0.61, 0.7, 34.4], [-14.04, 1.66, 34.38], [-3.27, 0.3, 34.24], [-6.92, 3.12, 33.64], [-9.82, 0.07, 33.3], [-5.55, 5.24, 33.16], [-0.38, 3.62, 33.26], [-12.04, 2.89, 33.04], [-14.99, 0.08, 32.78], [-2.58, 2.66, 31.86], [-7.91, 1.49, 32.1], [-5.25, 2.63, 31.87], [-8.88, 0.18, 31.96], [-0.97, 3.1, 31.87], [-7.82, 4.61, 31.83], [-12.75, 2.89, 31.55], [-13.46, 4.33, 31.44], [-0.36, 1.66, 31.43], [-3.95, 3.17, 31.1], [-13.52, 1.48, 31.44], [-6.01, 0.39, 31.1], [-0.77, 4.39, 30.89], [-9.9, 0.19, 30.7], [-11.74, 2.77, 30.2], [-3.83, 4.74, 30.74], [-3.89, 2.19, 29.71], [-12.01, 0.16, 30.22], [-1.95, 0.51, 30.2]], "largest_force_eV_per_A": 0.033}, "notes_on_the_results": {"warnings": ["Alone, the slab of Ge has states deep in its gap, as a face that isn't fully reconstructed does. Its bare levels, the dipole and the work may therefore be far from a real surface's, and so may the line-up where the crystals hardly bond.", "Alone, the slab of La₂Si₂O₇ has states deep in its gap, as a face that isn't fully reconstructed does. Its bare levels, the dipole and the work may therefore be far from a real surface's, and so may the line-up where the crystals hardly bond.", "Alone, the slab of La₂Si₂O₇ has rearranged, moving an atom of La by 2.4 Å. Its bare levels are that slab's, and the work is measured against it."]}, "run_times": ["structure search with the learned potential PET-MAD and D3 (228 atoms): 754 s on 16 vCPUs (AMD EPYC).", "r²SCAN+rVV10 potentials and edges of a bulk crystal in our DFT code, 2 runs (2 to 44 atoms): 3 to 11 s each on 16 vCPUs (AMD EPYC).", "HSE06 band edges of a bulk crystal in our DFT code (2 atoms): 4 s on 16 vCPUs (AMD EPYC).", "HSE06 band edges of a bulk crystal in our DFT code (44 atoms): 19 s on 60 vCPUs (AMD EPYC).", "r²SCAN+rVV10 relaxation of a slab in our DFT code (228 atoms): 1,329 s on 60 vCPUs (Intel Xeon).", "r²SCAN+rVV10 single point of a slab in our DFT code (228 atoms): 245 s on 60 vCPUs (AMD EPYC).", "r²SCAN+rVV10 relaxation of a slab in our DFT code, 2 runs (96 to 132 atoms): 148 to 150 s each on 16 vCPUs (AMD EPYC).", "r²SCAN+rVV10 single point of a slab in our DFT code, 2 runs (96 to 132 atoms): 85 to 97 s each on 16 vCPUs (AMD EPYC, Intel Xeon)."]}